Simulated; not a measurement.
{"formula": "CaPtAuAl5", "space_group": "Imm2", "property": "orbital make-up of the electronic states", "method": {"name": "r²SCAN, with Löwdin's projections of the states", "program": "our DFT code", "known_error": "In our tests on 61 crystals, our DFT code and VASP agreed within 0.05 eV on a centre and 1 point on a share nine times in ten, but another choice of orbitals often changes a share by 10 to 60% of itself, and typically moves a centre by 0.1 eV, or by 0.3 for an early metal's d and 0.7 for a metal's p."}, "notes": ["Our DFT code projects the states on free atoms' orbitals, made orthogonal by Löwdin's method, and our own script averages over energy, so counts and shares are approximate.", "A shell's centre is the mean energy of the middle 80% of its filled states, over all its element's atoms, and its marks are the means around their 10% and 90% points. Its count includes its share of the bonds, so a formally empty shell has one too.", "Energies are from the Fermi level, and states are counted down to −12 eV, or −17 for Al 3p. A shell may have gaps between its marks, so its centre is a mean and needn't be a level. Weight in a distant band can pull a mark far out, and the centre too.", "Densities of states are of both spins, and are converged to about 5%, except beside narrow peaks and in dips. Those at the Fermi level are averaged over about 0.1 eV, so beside a steep edge they take in its tail.", "The rest of the states lies in shells that aren't named, such as most elements' outer s, or in no orbital, as between the atoms. Most metals' empty p shells aren't projected on, so their neighbours' counts and shares take in part of that weight.", "The empty d shell of Ca is projected on for the shares, and not for the counts.", "The d shell of Ca is wide enough to take in part of the neighbours' states, so its weight at the Fermi level can be too high.", "These states are calculated without spin–orbit coupling, which would split Au 5d and Pt 5d."], "structure": {"cell": {"a": 4.045, "b": 7.48, "c": 9.806}, "sites": [["Ca", "2a", 0, 0, 0], ["Pt", "2b", 0, 0.5, 0.2475], ["Au", "2b", 0, 0.5, 0.7486], ["Al", "2b", 0, 0.5, 1.0016], ["Al", "4d", 0, 0.1934, 0.3533], ["Al", "4d", 0, 0.1828, 0.655]], "relaxed_in": "r²SCAN", "starting_structure": "a guess, made by putting other elements into a known structure and scaling its cell"}, "values": {"filled_shells": {"Pt 5d": {"electrons_per_atom": 9.1, "centre_eV": -4.54, "lower_mark_eV": -5.9, "upper_mark_eV": -2.5}, "Au 5d": {"electrons_per_atom": 9.5, "centre_eV": -6.24, "lower_mark_eV": -7.1, "upper_mark_eV": -4.6}, "Al 3p": {"electrons_per_atom": 2.3, "centre_eV": -3.83, "lower_mark_eV": -8.2, "upper_mark_eV": -0.8}}, "states_at_the_fermi_level_per_eV_per_atom": 0.24, "mean_states_per_eV_per_atom_in_ranges_from_the_fermi_level": {"−1.5 to 0 eV": 0.35, "−0.3 to 0 eV": 0.24, "0 to 0.3 eV": 0.26, "0 to 1.5 eV": 0.25}, "shares_at_the_fermi_level_percent": {"Al 3p": 58, "Ca 3d": 10, "Pt 5d": 8, "Au 5d": 3, "the rest": 21}, "states_at_the_fermi_level_per_eV_per_atom_of_its_element": {"Ca 3d": 0.19, "Pt 5d": 0.15, "Au 5d": 0.061, "Al 3p": 0.22}}, "ground_state": {"method": "r²SCAN", "program": "our DFT code", "energy_above_hull_meV_per_atom": 47, "magnetic_order": "none"}, "notes_on_the_results": {"notes": ["Within 1.5 eV of the Fermi level the density of states, per eV and atom and averaged over about 0.1 eV, is highest (0.43) at −1.25 eV. Within 1.5 eV of the Fermi level it is lowest (0.17) at +1.40 eV."]}, "run_times": {"this_property": ["Our DFT code, r²SCAN single point with density of states, 2 runs (8 atoms, 10×10×10 k-mesh, 18×18×18 k-mesh for the density of states): 56 s each on 16 vCPUs (AMD EPYC).", "Of these, the runs added for the analysis of the shells (methods run: r²SCAN) used 15 vCPU-minutes.", "Of these, the runs added for the analysis of the Fermi level (methods run: r²SCAN) used 15 vCPU-minutes.", "A calculation may also rest on runs that weren't added for it."]}}